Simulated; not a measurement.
{"formula": "Sc4NiPd", "space_group": "F-43m", "property": "Bader charges", "method": {"name": "r²SCAN, with Bader's analysis of the density", "program": "our DFT code", "known_error": "In our tests on over 100 crystals, our DFT code's and VASP's mean charges of an element differed by 0.01 e in the median, and by about 0.3 e at most, in perchlorates, where our DFT code's match a calculation with all the electrons."}, "notes": ["Sites are numbered by element in the order of the structure's list, and are given only where an element's atoms differ by 0.05 e or more.", "A Bader charge is not an oxidation state: in a salt it's usually smaller, and in an alloy it also counts how the atoms share the space.", "Our own script averages the atoms' charges, and gives any maximum of the density on a bond between two like atoms of a non-metal or metalloid to those atoms.", "Electrons between the atoms, as in an electride, count as an atom's unless the density has a maximum there."], "structure": {"cell": {"a": 12.274}, "sites": [["Sc", "16e", 0.109, 0.109, 0.109], ["Sc", "24f", 0.314, 0, 0], ["Sc", "24g", 0.5622, 0.25, 0.25], ["Ni", "16e", 0.8969, 0.8969, 0.8969], ["Pd", "16e", 0.3353, 0.3353, 0.3353]], "relaxed_in": "r²SCAN", "starting_structure": "a guess, made by putting other elements into another crystal's structure, and relaxing or resizing it with learned potentials"}, "values": {"mean_charges_e": {"Sc": 1.24, "Ni": -2.52, "Pd": -1.97}, "charges_of_unlike_sites_e": {"Sc1": 1.37, "Sc2": 1.16, "Sc3": 1.23}, "mean_basin_volumes_Å3": {"Sc": 13.7, "Ni": 28.0, "Pd": 28.8}, "electrons_outside_the_atoms_per_formula_unit": 0.46}, "ground_state": {"method": "r²SCAN", "program": "our DFT code", "energy_above_hull_meV_per_atom": 0, "magnetic_order": "none"}, "notes_on_the_results": {"notes": ["The density has maxima away from the nuclei, whose 0.46 electrons per formula unit belong to no atom.", "The basins leave out 3% of the cell, where the density is under 0.001 electrons per bohr³ or belongs to no atom."]}, "run_times": {"this_property": ["Our DFT code, r²SCAN single point with Bader charges (24 atoms, 6×6×6 k-mesh): 2.9 min on 4 vCPUs (Intel Xeon)."]}}